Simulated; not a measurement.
{"series": "Thermal ALD from Ru(acac)3 and O3 and then H2", "what_changes": "the film or its face", "about": "These values are gathered from the members' own records, and the series may have further members that aren't given here. A pair of members is compared in the methods that have both. The methods disagree on it if two put it in opposite orders, each by more than any stated margin, and it's otherwise too close to tell if one is within that margin. Signs are counted likewise. A percentage is null where the mean size is within the margin. Agreement between methods doesn't show that they're right.", "quantities": [{"quantity": "the lowest temperature at which the film grows, limited or not, in K", "methods_and_checks": ["Our own mean-field simulations of thermal ALD on one face of the film, every 25 °C from 50 to 650 °C, with rate constants from plane-wave DFT: rev-vdW-DF2's structures and vibrations, and each functional's single points. Doses are 10 Pa of the precursor for 2 s and 100 Pa of each co-reactant for 10 s. optB88-vdW is close kin to rev-vdW-DF2, and RPBE has no dispersion, which can give a molecule a false barrier to landing. The model has only the film's own surface and buries free carbon only where a quantity says so, so it can miss the decomposition that ends a real window. It assumes that by-products never return, so that an uphill cycle can run, that a dose of Si or B limits itself, and that just one layer of a compound film can react in a cycle, and mixes freely. It also assumes that H and a co-reactant's own species don't crowd the precursor's, though in DFT's layers they do. Many windows rest on that, so a note gives rev-vdW-DF2's value with shared crowding where it differs. Each cycle has its own list of steps, whose choice can change a carbon-bearing precursor's growth hundreds of times, and decide whether there is any. A full layer can jam, since a step's products need their whole size in it, which can give a false lack of growth. Growth can be very sensitive to those sizes: making one residue 7% smaller cut one cycle's a hundredfold, and giving fragments that differ only in H their own sizes, in place of one, moved some onsets by over 200 K, in several functionals alike. Growth counts as the film's where it's near its composition, the precursor doesn't go on depositing with its residues, and no one foreign solid stays favoured, with over one atom a nm² of its foreign elements on the face, through all the doses (in unlimited growth, the precursor's) of the last cycle, or of most of the last ones where they swing. One usually is after some dose, so a real film may be impure. Growth doesn't count as self-limited where a longer dose of the precursor, or of a co-reactant with Al or Zn, was found to raise the deposit steeply, to several layers. All four functionals put every checked deposition from a halide, a carbonyl or RuO4 too far uphill, by about half of its enthalpy's mean size, so a lack of growth, or etching, may be false even where they agree. This model missed our pass mark against published processes (70% of each outcome right, and temperatures within 50 K, better than guessing their median and 75% in order). So did an earlier version, whose cases guided its changes. It ran at its own doses, on flat faces, and is fitted to no case, but wasn't built blind to any. Growth counted, self-limited or not, at any temperature that the paper tried, unless one foreign solid stayed favoured. The figures are rev-vdW-DF2's. Its new cases are too few for a pass. Of 6 processes that grew the metal, it grew it in 3, but all of those are just old cases with one more dose. In 6 that grew an oxide or a nitride, it grew no metal, but nothing else either. For 7 precursors, its temperatures of decomposition were a mean 219 K from the published ones (42% of the absolute temperature; +162 K with its sign), or 120 K (23%; +40 K) if their carbon can become graphite, against 85 K for guessing their median. Many of the published ones are only upper bounds, and one is disputed. On the old cases, which are no test of the changes, it grew the metal in 19 of the 24 that did (RPBE in 4, and rev-vdW-DF2 in 2 if every adsorbate crowds every other), and wrongly in 3 of the 11 that didn't. It was off by 78 K (16%; +58 K) in 18 lowest reported temperatures of growth, against 47 K for guessing, and by 267 K (50%; +255 K) in 8 of decomposition, or 126 K (24%; +37 K) with graphite, against 86 K. Temperatures outside 50 to 650 °C count as those ends, and without graphite 9 of the 15 precursors didn't decompose below 650 °C. Most of the processes that grew the metal burn the ligands of Ru, Rh or Ir, and none confirms the model's growth from a chloride, or of a silicide or an aluminide. The model also missed our pass mark on published processes for Co, Cu, Ni, Pt, W and four nitrides, with no silicide or aluminide among them. They were listed beforehand, but the model was then changed after runs on closely related cycles, and a few weren't calculated. In rev-vdW-DF2 it grew the metal in 13 of 15 that did (7 if every adsorbate crowds every other, and 4 in RPBE), though two of those were only a Cu precursor's own decomposition. The count stayed at 13 until more of nitrogen's steps were added, which made it 14, but that came after these results had been seen, so the gain is no test. It grew the metal in just 2 of 12 more that had been set aside as poorer tests. It grew a conducting nitride in 2 of 10 that did, and only from 450 °C. Of 28 that gave an oxide, another nitride or nothing, it wrongly grew the conductor in 11 (4 with that crowding), and nothing in 14. With O₂ or O₃ as the only co-reactant, all 12 processes of Co, Cu, Ni and W really gave oxides, but it gave the metal in 7. It was off by a mean 122 K (23% of the absolute temperature; +89 K with its sign) in 11 lowest reported temperatures of growth, most of all on the nitrides, against 79 K for guessing their median. In 11 temperatures of decomposition, many only bounds and none on Cu or Ni, it was off by 264 K (51%; +264 K), or 135 K (26%; +84 K) with graphite, against 66 K. Those figures count as 650 °C the 2 that didn't grow below that, and the 7 that didn't decompose (1 with graphite)."], "members": [{"member": "Ru(0001)", "note": "None up to 923 K in RPBE. With shared crowding, 598 K. The cycles already deposit from 423 K in optB88-vdW (solid RuO2), and only the favouring of that solid keeps this from counting. How much of it would form wasn't calculated. At 275 °C rev-vdW-DF2 favours solid C after Ru(acac)3, by 0.83 eV an atom; and RuO2 after O3, by 0.82 eV an atom. The model keeps such atoms on top, for another dose to remove, so a real film may be less pure, or that solid. The precursor's carbon has no sink in the model's main runs, so any that stays shuts the face, and limits the growth by assumption. A lack of deposition by the precursor alone, or a window's upper end, is therefore no sign that it's stable. In the other limit, if its carbon can also become graphite with no barrier, which may be too easy, the precursor alone first goes on depositing at 175 °C in rev-vdW-DF2. Only bare C atoms and chains become graphite, so any other fragments can jam the face, and delay that by over 100 K. Up to 400 °C the film is etched as RuO4 in only some functionals (350 to 400 °C in RPBE), so that may be their error.", "rev-vdW-DF2": 423.0, "r²SCAN+rVV10": 448.0, "optB88-vdW": 448.0}, {"member": "Ru(10-11)", "note": "With shared crowding, 648 K. At 275 °C rev-vdW-DF2 favours solid C after Ru(acac)3, by 0.56 eV an atom; and RuO2 after O3, by 0.73 eV an atom. The model keeps such atoms on top, for another dose to remove, so a real film may be less pure, or that solid. As the precursor lands, a ligand already lets go of much of its hold on the metal, so its binding includes that, and its first barriers aren't those of the whole molecule. Whether a search finds such a form is partly chance, and can make similar precursors' binding differ by over 2 eV. The precursor's carbon has no sink in the model's main runs, so any that stays shuts the face, and limits the growth by assumption. A lack of deposition by the precursor alone, or a window's upper end, is therefore no sign that it's stable. In the other limit, if its carbon can also become graphite with no barrier, which may be too easy, the precursor alone first goes on depositing at 175 °C in rev-vdW-DF2. Only bare C atoms and chains become graphite, so any other fragments can jam the face, and delay that by over 100 K. RuO3 leaves as fast as its vapour pressure in the model allows at 650 °C in r²SCAN+rVV10. That rate is an upper bound, and the pressure can be several powers of ten off, so any etching, onset or end of growth there is unsure. Up to 400 °C the film is etched as RuO4 in only some functionals (350 to 400 °C in RPBE), so that may be their error. Near or below the simulated amounts of O*, DFT's layers rebuild the face or react, so their saturation is unsure, and a real face may go on reacting.", "rev-vdW-DF2": 423.0, "r²SCAN+rVV10": 448.0, "optB88-vdW": 423.0, "RPBE": 398.0}, {"member": "Ru(10-15)", "note": "With shared crowding, 523 K. At 275 °C rev-vdW-DF2 favours solid C after Ru(acac)3, by 0.57 eV an atom; and RuO2 after O3, by 0.70 eV an atom. The model keeps such atoms on top, for another dose to remove, so a real film may be less pure, or that solid. In the model all sites are alike, and each fragment and top has the best place that was found, so on this face every site can act as the step's edge, and the terraces have no paths of their own. As the precursor lands, a ligand already lets go of much of its hold on the metal, so its binding includes that, and its first barriers aren't those of the whole molecule. Whether a search finds such a form is partly chance, and can make similar precursors' binding differ by over 2 eV. The precursor's carbon has no sink in the model's main runs, so any that stays shuts the face, and limits the growth by assumption. A lack of deposition by the precursor alone, or a window's upper end, is therefore no sign that it's stable. In the other limit, if its carbon can also become graphite with no barrier, which may be too easy, the precursor alone first goes on depositing at 250 °C in rev-vdW-DF2. Only bare C atoms and chains become graphite, so any other fragments can jam the face, and delay that by over 100 K. RuO2 or RuO3 leaves as fast as its vapour pressure in the model allows at 550 to 650 °C in rev-vdW-DF2; 600 to 650 °C in r²SCAN+rVV10; 525 to 650 °C in optB88-vdW; 400 to 600 °C in RPBE. That rate is an upper bound, and the pressure can be several powers of ten off, so any etching, onset or end of growth there is unsure. Up to 400 °C the film is etched as RuO4 in only some functionals (250 to 400 °C in RPBE), so that may be their error.", "rev-vdW-DF2": 423.0, "r²SCAN+rVV10": 448.0, "optB88-vdW": 448.0, "RPBE": 448.0}], "agreement": {"margin": 25.0, "all methods but RPBE": {"on_each_member's_sign": {"agree": 3, "disagree": 0}, "on_each_pair's_order": {"agree": 0, "disagree": 0, "too_close_to_tell": 3}}, "all methods": {"on_each_member's_sign": {"agree": 3, "disagree": 0}, "on_each_pair's_order": {"agree": 0, "disagree": 0, "too_close_to_tell": 3}}, "r²SCAN+rVV10 against rev-vdW-DF2": {"on_each_member's_sign": {"agree": 3, "disagree": 0}, "on_each_pair's_order": {"agree": 0, "disagree": 0, "too_close_to_tell": 3}, "mean_difference": 25.0, "mean_absolute_difference_as_percent_of_the_mean_size": 5.9, "mean_absolute_difference_in_changes_between_members_as_percent_of_their_mean_size": null}, "optB88-vdW against rev-vdW-DF2": {"on_each_member's_sign": {"agree": 3, "disagree": 0}, "on_each_pair's_order": {"agree": 0, "disagree": 0, "too_close_to_tell": 3}, "mean_difference": 16.7, "mean_absolute_difference_as_percent_of_the_mean_size": 3.9, "mean_absolute_difference_in_changes_between_members_as_percent_of_their_mean_size": null}, "RPBE against rev-vdW-DF2": {"on_each_member's_sign": {"agree": 2, "disagree": 0}, "on_each_pair's_order": {"agree": 0, "disagree": 0, "too_close_to_tell": 1}, "mean_difference": 0.0, "mean_absolute_difference_as_percent_of_the_mean_size": 5.9, "mean_absolute_difference_in_changes_between_members_as_percent_of_their_mean_size": null}}}, {"quantity": "the lowest temperature at which one dose of the precursor by itself leaves a C atom a nm² in broken ligands, in K", "methods_and_checks": ["Our own mean-field simulations of thermal ALD on one face of the film, every 25 °C from 50 to 650 °C, with rate constants from plane-wave DFT: rev-vdW-DF2's structures and vibrations, and each functional's single points. Doses are 10 Pa of the precursor for 2 s and 100 Pa of each co-reactant for 10 s. optB88-vdW is close kin to rev-vdW-DF2, and RPBE has no dispersion, which can give a molecule a false barrier to landing. The model has only the film's own surface and buries free carbon only where a quantity says so, so it can miss the decomposition that ends a real window. It assumes that by-products never return, so that an uphill cycle can run, that a dose of Si or B limits itself, and that just one layer of a compound film can react in a cycle, and mixes freely. It also assumes that H and a co-reactant's own species don't crowd the precursor's, though in DFT's layers they do. Many windows rest on that, so a note gives rev-vdW-DF2's value with shared crowding where it differs. Each cycle has its own list of steps, whose choice can change a carbon-bearing precursor's growth hundreds of times, and decide whether there is any. A full layer can jam, since a step's products need their whole size in it, which can give a false lack of growth. Growth can be very sensitive to those sizes: making one residue 7% smaller cut one cycle's a hundredfold, and giving fragments that differ only in H their own sizes, in place of one, moved some onsets by over 200 K, in several functionals alike. Growth counts as the film's where it's near its composition, the precursor doesn't go on depositing with its residues, and no one foreign solid stays favoured, with over one atom a nm² of its foreign elements on the face, through all the doses (in unlimited growth, the precursor's) of the last cycle, or of most of the last ones where they swing. One usually is after some dose, so a real film may be impure. Growth doesn't count as self-limited where a longer dose of the precursor, or of a co-reactant with Al or Zn, was found to raise the deposit steeply, to several layers. All four functionals put every checked deposition from a halide, a carbonyl or RuO4 too far uphill, by about half of its enthalpy's mean size, so a lack of growth, or etching, may be false even where they agree. This model missed our pass mark against published processes (70% of each outcome right, and temperatures within 50 K, better than guessing their median and 75% in order). So did an earlier version, whose cases guided its changes. It ran at its own doses, on flat faces, and is fitted to no case, but wasn't built blind to any. Growth counted, self-limited or not, at any temperature that the paper tried, unless one foreign solid stayed favoured. The figures are rev-vdW-DF2's. Its new cases are too few for a pass. Of 6 processes that grew the metal, it grew it in 3, but all of those are just old cases with one more dose. In 6 that grew an oxide or a nitride, it grew no metal, but nothing else either. For 7 precursors, its temperatures of decomposition were a mean 219 K from the published ones (42% of the absolute temperature; +162 K with its sign), or 120 K (23%; +40 K) if their carbon can become graphite, against 85 K for guessing their median. Many of the published ones are only upper bounds, and one is disputed. On the old cases, which are no test of the changes, it grew the metal in 19 of the 24 that did (RPBE in 4, and rev-vdW-DF2 in 2 if every adsorbate crowds every other), and wrongly in 3 of the 11 that didn't. It was off by 78 K (16%; +58 K) in 18 lowest reported temperatures of growth, against 47 K for guessing, and by 267 K (50%; +255 K) in 8 of decomposition, or 126 K (24%; +37 K) with graphite, against 86 K. Temperatures outside 50 to 650 °C count as those ends, and without graphite 9 of the 15 precursors didn't decompose below 650 °C. Most of the processes that grew the metal burn the ligands of Ru, Rh or Ir, and none confirms the model's growth from a chloride, or of a silicide or an aluminide. The model also missed our pass mark on published processes for Co, Cu, Ni, Pt, W and four nitrides, with no silicide or aluminide among them. They were listed beforehand, but the model was then changed after runs on closely related cycles, and a few weren't calculated. In rev-vdW-DF2 it grew the metal in 13 of 15 that did (7 if every adsorbate crowds every other, and 4 in RPBE), though two of those were only a Cu precursor's own decomposition. The count stayed at 13 until more of nitrogen's steps were added, which made it 14, but that came after these results had been seen, so the gain is no test. It grew the metal in just 2 of 12 more that had been set aside as poorer tests. It grew a conducting nitride in 2 of 10 that did, and only from 450 °C. Of 28 that gave an oxide, another nitride or nothing, it wrongly grew the conductor in 11 (4 with that crowding), and nothing in 14. With O₂ or O₃ as the only co-reactant, all 12 processes of Co, Cu, Ni and W really gave oxides, but it gave the metal in 7. It was off by a mean 122 K (23% of the absolute temperature; +89 K with its sign) in 11 lowest reported temperatures of growth, most of all on the nitrides, against 79 K for guessing their median. In 11 temperatures of decomposition, many only bounds and none on Cu or Ni, it was off by 264 K (51%; +264 K), or 135 K (26%; +84 K) with graphite, against 66 K. Those figures count as 650 °C the 2 that didn't grow below that, and the 7 that didn't decompose (1 with graphite)."], "members": [{"member": "Ru(0001)", "note": "None up to 923 K in RPBE. Perhaps lower in rev-vdW-DF2, r²SCAN+rVV10 and optB88-vdW. The precursor's carbon has no sink in the model's main runs, so any that stays shuts the face, and limits the growth by assumption. A lack of deposition by the precursor alone, or a window's upper end, is therefore no sign that it's stable. In the other limit, if its carbon can also become graphite with no barrier, which may be too easy, the precursor alone first goes on depositing at 175 °C in rev-vdW-DF2. Only bare C atoms and chains become graphite, so any other fragments can jam the face, and delay that by over 100 K.", "rev-vdW-DF2": 323.0, "r²SCAN+rVV10": 323.0, "optB88-vdW": 323.0}, {"member": "Ru(10-11)", "note": "Perhaps lower in rev-vdW-DF2, r²SCAN+rVV10, optB88-vdW and RPBE. As the precursor lands, a ligand already lets go of much of its hold on the metal, so its binding includes that, and its first barriers aren't those of the whole molecule. Whether a search finds such a form is partly chance, and can make similar precursors' binding differ by over 2 eV. The precursor's carbon has no sink in the model's main runs, so any that stays shuts the face, and limits the growth by assumption. A lack of deposition by the precursor alone, or a window's upper end, is therefore no sign that it's stable. In the other limit, if its carbon can also become graphite with no barrier, which may be too easy, the precursor alone first goes on depositing at 175 °C in rev-vdW-DF2. Only bare C atoms and chains become graphite, so any other fragments can jam the face, and delay that by over 100 K. Near or below the simulated amounts of O*, DFT's layers rebuild the face or react, so their saturation is unsure, and a real face may go on reacting.", "rev-vdW-DF2": 323.0, "r²SCAN+rVV10": 323.0, "optB88-vdW": 323.0, "RPBE": 323.0}, {"member": "Ru(10-15)", "note": "Perhaps lower in rev-vdW-DF2, r²SCAN+rVV10, optB88-vdW and RPBE. In the model all sites are alike, and each fragment and top has the best place that was found, so on this face every site can act as the step's edge, and the terraces have no paths of their own. As the precursor lands, a ligand already lets go of much of its hold on the metal, so its binding includes that, and its first barriers aren't those of the whole molecule. Whether a search finds such a form is partly chance, and can make similar precursors' binding differ by over 2 eV. The precursor's carbon has no sink in the model's main runs, so any that stays shuts the face, and limits the growth by assumption. A lack of deposition by the precursor alone, or a window's upper end, is therefore no sign that it's stable. In the other limit, if its carbon can also become graphite with no barrier, which may be too easy, the precursor alone first goes on depositing at 250 °C in rev-vdW-DF2. Only bare C atoms and chains become graphite, so any other fragments can jam the face, and delay that by over 100 K.", "rev-vdW-DF2": 323.0, "r²SCAN+rVV10": 323.0, "optB88-vdW": 323.0, "RPBE": 323.0}], "agreement": {"margin": 25.0, "all methods but RPBE": {"on_each_member's_sign": {"agree": 3, "disagree": 0}, "on_each_pair's_order": {"agree": 0, "disagree": 0, "too_close_to_tell": 3}}, "all methods": {"on_each_member's_sign": {"agree": 3, "disagree": 0}, "on_each_pair's_order": {"agree": 0, "disagree": 0, "too_close_to_tell": 3}}, "r²SCAN+rVV10 against rev-vdW-DF2": {"on_each_member's_sign": {"agree": 3, "disagree": 0}, "on_each_pair's_order": {"agree": 0, "disagree": 0, "too_close_to_tell": 3}, "mean_difference": 0.0, "mean_absolute_difference_as_percent_of_the_mean_size": 0.0, "mean_absolute_difference_in_changes_between_members_as_percent_of_their_mean_size": null}, "optB88-vdW against rev-vdW-DF2": {"on_each_member's_sign": {"agree": 3, "disagree": 0}, "on_each_pair's_order": {"agree": 0, "disagree": 0, "too_close_to_tell": 3}, "mean_difference": 0.0, "mean_absolute_difference_as_percent_of_the_mean_size": 0.0, "mean_absolute_difference_in_changes_between_members_as_percent_of_their_mean_size": null}, "RPBE against rev-vdW-DF2": {"on_each_member's_sign": {"agree": 2, "disagree": 0}, "on_each_pair's_order": {"agree": 0, "disagree": 0, "too_close_to_tell": 1}, "mean_difference": 0.0, "mean_absolute_difference_as_percent_of_the_mean_size": 0.0, "mean_absolute_difference_in_changes_between_members_as_percent_of_their_mean_size": null}}}, {"quantity": "the lowest temperature at which the precursor by itself goes on depositing if its carbon can also become graphite with no barrier, in K", "methods_and_checks": ["Our own mean-field simulations of thermal ALD on one face of the film, every 25 °C from 50 to 650 °C, with rate constants from plane-wave DFT: rev-vdW-DF2's structures and vibrations, and each functional's single points. Doses are 10 Pa of the precursor for 2 s and 100 Pa of each co-reactant for 10 s. optB88-vdW is close kin to rev-vdW-DF2, and RPBE has no dispersion, which can give a molecule a false barrier to landing. The model has only the film's own surface and buries free carbon only where a quantity says so, so it can miss the decomposition that ends a real window. It assumes that by-products never return, so that an uphill cycle can run, that a dose of Si or B limits itself, and that just one layer of a compound film can react in a cycle, and mixes freely. It also assumes that H and a co-reactant's own species don't crowd the precursor's, though in DFT's layers they do. Many windows rest on that, so a note gives rev-vdW-DF2's value with shared crowding where it differs. Each cycle has its own list of steps, whose choice can change a carbon-bearing precursor's growth hundreds of times, and decide whether there is any. A full layer can jam, since a step's products need their whole size in it, which can give a false lack of growth. Growth can be very sensitive to those sizes: making one residue 7% smaller cut one cycle's a hundredfold, and giving fragments that differ only in H their own sizes, in place of one, moved some onsets by over 200 K, in several functionals alike. Growth counts as the film's where it's near its composition, the precursor doesn't go on depositing with its residues, and no one foreign solid stays favoured, with over one atom a nm² of its foreign elements on the face, through all the doses (in unlimited growth, the precursor's) of the last cycle, or of most of the last ones where they swing. One usually is after some dose, so a real film may be impure. Growth doesn't count as self-limited where a longer dose of the precursor, or of a co-reactant with Al or Zn, was found to raise the deposit steeply, to several layers. All four functionals put every checked deposition from a halide, a carbonyl or RuO4 too far uphill, by about half of its enthalpy's mean size, so a lack of growth, or etching, may be false even where they agree. This model missed our pass mark against published processes (70% of each outcome right, and temperatures within 50 K, better than guessing their median and 75% in order). So did an earlier version, whose cases guided its changes. It ran at its own doses, on flat faces, and is fitted to no case, but wasn't built blind to any. Growth counted, self-limited or not, at any temperature that the paper tried, unless one foreign solid stayed favoured. The figures are rev-vdW-DF2's. Its new cases are too few for a pass. Of 6 processes that grew the metal, it grew it in 3, but all of those are just old cases with one more dose. In 6 that grew an oxide or a nitride, it grew no metal, but nothing else either. For 7 precursors, its temperatures of decomposition were a mean 219 K from the published ones (42% of the absolute temperature; +162 K with its sign), or 120 K (23%; +40 K) if their carbon can become graphite, against 85 K for guessing their median. Many of the published ones are only upper bounds, and one is disputed. On the old cases, which are no test of the changes, it grew the metal in 19 of the 24 that did (RPBE in 4, and rev-vdW-DF2 in 2 if every adsorbate crowds every other), and wrongly in 3 of the 11 that didn't. It was off by 78 K (16%; +58 K) in 18 lowest reported temperatures of growth, against 47 K for guessing, and by 267 K (50%; +255 K) in 8 of decomposition, or 126 K (24%; +37 K) with graphite, against 86 K. Temperatures outside 50 to 650 °C count as those ends, and without graphite 9 of the 15 precursors didn't decompose below 650 °C. Most of the processes that grew the metal burn the ligands of Ru, Rh or Ir, and none confirms the model's growth from a chloride, or of a silicide or an aluminide. The model also missed our pass mark on published processes for Co, Cu, Ni, Pt, W and four nitrides, with no silicide or aluminide among them. They were listed beforehand, but the model was then changed after runs on closely related cycles, and a few weren't calculated. In rev-vdW-DF2 it grew the metal in 13 of 15 that did (7 if every adsorbate crowds every other, and 4 in RPBE), though two of those were only a Cu precursor's own decomposition. The count stayed at 13 until more of nitrogen's steps were added, which made it 14, but that came after these results had been seen, so the gain is no test. It grew the metal in just 2 of 12 more that had been set aside as poorer tests. It grew a conducting nitride in 2 of 10 that did, and only from 450 °C. Of 28 that gave an oxide, another nitride or nothing, it wrongly grew the conductor in 11 (4 with that crowding), and nothing in 14. With O₂ or O₃ as the only co-reactant, all 12 processes of Co, Cu, Ni and W really gave oxides, but it gave the metal in 7. It was off by a mean 122 K (23% of the absolute temperature; +89 K with its sign) in 11 lowest reported temperatures of growth, most of all on the nitrides, against 79 K for guessing their median. In 11 temperatures of decomposition, many only bounds and none on Cu or Ni, it was off by 264 K (51%; +264 K), or 135 K (26%; +84 K) with graphite, against 66 K. Those figures count as 650 °C the 2 that didn't grow below that, and the 7 that didn't decompose (1 with graphite)."], "members": [{"member": "Ru(0001)", "note": "No temperature can be given in RPBE. The precursor's carbon has no sink in the model's main runs, so any that stays shuts the face, and limits the growth by assumption. A lack of deposition by the precursor alone, or a window's upper end, is therefore no sign that it's stable. In the other limit, if its carbon can also become graphite with no barrier, which may be too easy, the precursor alone first goes on depositing at 175 °C in rev-vdW-DF2. Only bare C atoms and chains become graphite, so any other fragments can jam the face, and delay that by over 100 K.", "rev-vdW-DF2": 448.0, "r²SCAN+rVV10": 498.0, "optB88-vdW": 448.0}, {"member": "Ru(10-11)", "note": "No temperature can be given in RPBE. As the precursor lands, a ligand already lets go of much of its hold on the metal, so its binding includes that, and its first barriers aren't those of the whole molecule. Whether a search finds such a form is partly chance, and can make similar precursors' binding differ by over 2 eV. The precursor's carbon has no sink in the model's main runs, so any that stays shuts the face, and limits the growth by assumption. A lack of deposition by the precursor alone, or a window's upper end, is therefore no sign that it's stable. In the other limit, if its carbon can also become graphite with no barrier, which may be too easy, the precursor alone first goes on depositing at 175 °C in rev-vdW-DF2. Only bare C atoms and chains become graphite, so any other fragments can jam the face, and delay that by over 100 K. Near or below the simulated amounts of O*, DFT's layers rebuild the face or react, so their saturation is unsure, and a real face may go on reacting.", "rev-vdW-DF2": 448.0, "r²SCAN+rVV10": 473.0, "optB88-vdW": 448.0}, {"member": "Ru(10-15)", "note": "No temperature can be given in RPBE. With shared crowding, 548 K. In the model all sites are alike, and each fragment and top has the best place that was found, so on this face every site can act as the step's edge, and the terraces have no paths of their own. As the precursor lands, a ligand already lets go of much of its hold on the metal, so its binding includes that, and its first barriers aren't those of the whole molecule. Whether a search finds such a form is partly chance, and can make similar precursors' binding differ by over 2 eV. The precursor's carbon has no sink in the model's main runs, so any that stays shuts the face, and limits the growth by assumption. A lack of deposition by the precursor alone, or a window's upper end, is therefore no sign that it's stable. In the other limit, if its carbon can also become graphite with no barrier, which may be too easy, the precursor alone first goes on depositing at 250 °C in rev-vdW-DF2. Only bare C atoms and chains become graphite, so any other fragments can jam the face, and delay that by over 100 K.", "rev-vdW-DF2": 523.0, "r²SCAN+rVV10": 548.0, "optB88-vdW": 523.0}], "agreement": {"margin": 25.0, "all methods": {"on_each_member's_sign": {"agree": 3, "disagree": 0}, "on_each_pair's_order": {"agree": 2, "disagree": 0, "too_close_to_tell": 1}}, "r²SCAN+rVV10 against rev-vdW-DF2": {"on_each_member's_sign": {"agree": 3, "disagree": 0}, "on_each_pair's_order": {"agree": 2, "disagree": 0, "too_close_to_tell": 1}, "mean_difference": 33.3, "mean_absolute_difference_as_percent_of_the_mean_size": 7.0, "mean_absolute_difference_in_changes_between_members_as_percent_of_their_mean_size": 33.3}, "optB88-vdW against rev-vdW-DF2": {"on_each_member's_sign": {"agree": 3, "disagree": 0}, "on_each_pair's_order": {"agree": 2, "disagree": 0, "too_close_to_tell": 1}, "mean_difference": 0.0, "mean_absolute_difference_as_percent_of_the_mean_size": 0.0, "mean_absolute_difference_in_changes_between_members_as_percent_of_their_mean_size": 0.0}}}, {"quantity": "the width of the film's window of self-limited growth up to 400 °C, in K (25 for each temperature in it)", "methods_and_checks": ["Our own mean-field simulations of thermal ALD on one face of the film, every 25 °C from 50 to 650 °C, with rate constants from plane-wave DFT: rev-vdW-DF2's structures and vibrations, and each functional's single points. Doses are 10 Pa of the precursor for 2 s and 100 Pa of each co-reactant for 10 s. optB88-vdW is close kin to rev-vdW-DF2, and RPBE has no dispersion, which can give a molecule a false barrier to landing. The model has only the film's own surface and buries free carbon only where a quantity says so, so it can miss the decomposition that ends a real window. It assumes that by-products never return, so that an uphill cycle can run, that a dose of Si or B limits itself, and that just one layer of a compound film can react in a cycle, and mixes freely. It also assumes that H and a co-reactant's own species don't crowd the precursor's, though in DFT's layers they do. Many windows rest on that, so a note gives rev-vdW-DF2's value with shared crowding where it differs. Each cycle has its own list of steps, whose choice can change a carbon-bearing precursor's growth hundreds of times, and decide whether there is any. A full layer can jam, since a step's products need their whole size in it, which can give a false lack of growth. Growth can be very sensitive to those sizes: making one residue 7% smaller cut one cycle's a hundredfold, and giving fragments that differ only in H their own sizes, in place of one, moved some onsets by over 200 K, in several functionals alike. Growth counts as the film's where it's near its composition, the precursor doesn't go on depositing with its residues, and no one foreign solid stays favoured, with over one atom a nm² of its foreign elements on the face, through all the doses (in unlimited growth, the precursor's) of the last cycle, or of most of the last ones where they swing. One usually is after some dose, so a real film may be impure. Growth doesn't count as self-limited where a longer dose of the precursor, or of a co-reactant with Al or Zn, was found to raise the deposit steeply, to several layers. All four functionals put every checked deposition from a halide, a carbonyl or RuO4 too far uphill, by about half of its enthalpy's mean size, so a lack of growth, or etching, may be false even where they agree. This model missed our pass mark against published processes (70% of each outcome right, and temperatures within 50 K, better than guessing their median and 75% in order). So did an earlier version, whose cases guided its changes. It ran at its own doses, on flat faces, and is fitted to no case, but wasn't built blind to any. Growth counted, self-limited or not, at any temperature that the paper tried, unless one foreign solid stayed favoured. The figures are rev-vdW-DF2's. Its new cases are too few for a pass. Of 6 processes that grew the metal, it grew it in 3, but all of those are just old cases with one more dose. In 6 that grew an oxide or a nitride, it grew no metal, but nothing else either. For 7 precursors, its temperatures of decomposition were a mean 219 K from the published ones (42% of the absolute temperature; +162 K with its sign), or 120 K (23%; +40 K) if their carbon can become graphite, against 85 K for guessing their median. Many of the published ones are only upper bounds, and one is disputed. On the old cases, which are no test of the changes, it grew the metal in 19 of the 24 that did (RPBE in 4, and rev-vdW-DF2 in 2 if every adsorbate crowds every other), and wrongly in 3 of the 11 that didn't. It was off by 78 K (16%; +58 K) in 18 lowest reported temperatures of growth, against 47 K for guessing, and by 267 K (50%; +255 K) in 8 of decomposition, or 126 K (24%; +37 K) with graphite, against 86 K. Temperatures outside 50 to 650 °C count as those ends, and without graphite 9 of the 15 precursors didn't decompose below 650 °C. Most of the processes that grew the metal burn the ligands of Ru, Rh or Ir, and none confirms the model's growth from a chloride, or of a silicide or an aluminide. The model also missed our pass mark on published processes for Co, Cu, Ni, Pt, W and four nitrides, with no silicide or aluminide among them. They were listed beforehand, but the model was then changed after runs on closely related cycles, and a few weren't calculated. In rev-vdW-DF2 it grew the metal in 13 of 15 that did (7 if every adsorbate crowds every other, and 4 in RPBE), though two of those were only a Cu precursor's own decomposition. The count stayed at 13 until more of nitrogen's steps were added, which made it 14, but that came after these results had been seen, so the gain is no test. It grew the metal in just 2 of 12 more that had been set aside as poorer tests. It grew a conducting nitride in 2 of 10 that did, and only from 450 °C. Of 28 that gave an oxide, another nitride or nothing, it wrongly grew the conductor in 11 (4 with that crowding), and nothing in 14. With O₂ or O₃ as the only co-reactant, all 12 processes of Co, Cu, Ni and W really gave oxides, but it gave the metal in 7. It was off by a mean 122 K (23% of the absolute temperature; +89 K with its sign) in 11 lowest reported temperatures of growth, most of all on the nitrides, against 79 K for guessing their median. In 11 temperatures of decomposition, many only bounds and none on Cu or Ni, it was off by 264 K (51%; +264 K), or 135 K (26%; +84 K) with graphite, against 66 K. Those figures count as 650 °C the 2 that didn't grow below that, and the 7 that didn't decompose (1 with graphite)."], "members": [{"member": "Ru(0001)", "note": "With shared crowding, 100 K. The precursor's own deposition leaves 50 K of rev-vdW-DF2's window if its carbon can also become graphite with no barrier. At 275 °C rev-vdW-DF2 favours solid C after Ru(acac)3, by 0.83 eV an atom; and RuO2 after O3, by 0.82 eV an atom. The model keeps such atoms on top, for another dose to remove, so a real film may be less pure, or that solid. The precursor's carbon has no sink in the model's main runs, so any that stays shuts the face, and limits the growth by assumption. A lack of deposition by the precursor alone, or a window's upper end, is therefore no sign that it's stable. In the other limit, if its carbon can also become graphite with no barrier, which may be too easy, the precursor alone first goes on depositing at 175 °C in rev-vdW-DF2. Only bare C atoms and chains become graphite, so any other fragments can jam the face, and delay that by over 100 K. Up to 400 °C the film is etched as RuO4 in only some functionals (350 to 400 °C in RPBE), so that may be their error.", "rev-vdW-DF2": 275.0, "r²SCAN+rVV10": 250.0, "optB88-vdW": 250.0, "RPBE": 0.0}, {"member": "Ru(10-11)", "note": "With shared crowding, 50 K. The precursor's own deposition leaves 25 K of rev-vdW-DF2's window if its carbon can also become graphite with no barrier. At 275 °C rev-vdW-DF2 favours solid C after Ru(acac)3, by 0.56 eV an atom; and RuO2 after O3, by 0.73 eV an atom. The model keeps such atoms on top, for another dose to remove, so a real film may be less pure, or that solid. As the precursor lands, a ligand already lets go of much of its hold on the metal, so its binding includes that, and its first barriers aren't those of the whole molecule. Whether a search finds such a form is partly chance, and can make similar precursors' binding differ by over 2 eV. The precursor's carbon has no sink in the model's main runs, so any that stays shuts the face, and limits the growth by assumption. A lack of deposition by the precursor alone, or a window's upper end, is therefore no sign that it's stable. In the other limit, if its carbon can also become graphite with no barrier, which may be too easy, the precursor alone first goes on depositing at 175 °C in rev-vdW-DF2. Only bare C atoms and chains become graphite, so any other fragments can jam the face, and delay that by over 100 K. RuO3 leaves as fast as its vapour pressure in the model allows at 650 °C in r²SCAN+rVV10. That rate is an upper bound, and the pressure can be several powers of ten off, so any etching, onset or end of growth there is unsure. Up to 400 °C the film is etched as RuO4 in only some functionals (350 to 400 °C in RPBE), so that may be their error. Near or below the simulated amounts of O*, DFT's layers rebuild the face or react, so their saturation is unsure, and a real face may go on reacting.", "rev-vdW-DF2": 275.0, "r²SCAN+rVV10": 250.0, "optB88-vdW": 275.0, "RPBE": 50.0}, {"member": "Ru(10-15)", "note": "With shared crowding, 175 K. The precursor's own deposition leaves 125 K of rev-vdW-DF2's window if its carbon can also become graphite with no barrier. At 275 °C rev-vdW-DF2 favours solid C after Ru(acac)3, by 0.57 eV an atom; and RuO2 after O3, by 0.70 eV an atom. The model keeps such atoms on top, for another dose to remove, so a real film may be less pure, or that solid. In the model all sites are alike, and each fragment and top has the best place that was found, so on this face every site can act as the step's edge, and the terraces have no paths of their own. As the precursor lands, a ligand already lets go of much of its hold on the metal, so its binding includes that, and its first barriers aren't those of the whole molecule. Whether a search finds such a form is partly chance, and can make similar precursors' binding differ by over 2 eV. The precursor's carbon has no sink in the model's main runs, so any that stays shuts the face, and limits the growth by assumption. A lack of deposition by the precursor alone, or a window's upper end, is therefore no sign that it's stable. In the other limit, if its carbon can also become graphite with no barrier, which may be too easy, the precursor alone first goes on depositing at 250 °C in rev-vdW-DF2. Only bare C atoms and chains become graphite, so any other fragments can jam the face, and delay that by over 100 K. RuO2 or RuO3 leaves as fast as its vapour pressure in the model allows at 550 to 650 °C in rev-vdW-DF2; 600 to 650 °C in r²SCAN+rVV10; 525 to 650 °C in optB88-vdW; 400 to 600 °C in RPBE. That rate is an upper bound, and the pressure can be several powers of ten off, so any etching, onset or end of growth there is unsure. Up to 400 °C the film is etched as RuO4 in only some functionals (250 to 400 °C in RPBE), so that may be their error.", "rev-vdW-DF2": 275.0, "r²SCAN+rVV10": 250.0, "optB88-vdW": 250.0, "RPBE": 50.0}], "agreement": {"margin": 25.0, "all methods but RPBE": {"on_each_member's_sign": {"agree": 3, "disagree": 0}, "on_each_pair's_order": {"agree": 0, "disagree": 0, "too_close_to_tell": 3}}, "all methods": {"on_each_member's_sign": {"agree": 2, "disagree": 0, "too_close_to_tell": 1}, "on_each_pair's_order": {"agree": 0, "disagree": 0, "too_close_to_tell": 3}}, "r²SCAN+rVV10 against rev-vdW-DF2": {"on_each_member's_sign": {"agree": 3, "disagree": 0}, "on_each_pair's_order": {"agree": 0, "disagree": 0, "too_close_to_tell": 3}, "mean_difference": -25.0, "mean_absolute_difference_as_percent_of_the_mean_size": 9.1, "mean_absolute_difference_in_changes_between_members_as_percent_of_their_mean_size": null}, "optB88-vdW against rev-vdW-DF2": {"on_each_member's_sign": {"agree": 3, "disagree": 0}, "on_each_pair's_order": {"agree": 0, "disagree": 0, "too_close_to_tell": 3}, "mean_difference": -16.7, "mean_absolute_difference_as_percent_of_the_mean_size": 6.1, "mean_absolute_difference_in_changes_between_members_as_percent_of_their_mean_size": null}, "RPBE against rev-vdW-DF2": {"on_each_member's_sign": {"agree": 2, "disagree": 0, "too_close_to_tell": 1}, "on_each_pair's_order": {"agree": 0, "disagree": 0, "too_close_to_tell": 3}, "mean_difference": -242.0, "mean_absolute_difference_as_percent_of_the_mean_size": 87.9, "mean_absolute_difference_in_changes_between_members_as_percent_of_their_mean_size": null}}}]}